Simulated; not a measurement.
{"formula": "CsSb2Br7", "space_group": "P-1", "property": "orbital make-up of the electronic states", "method": {"name": "r²SCAN+rVV10, with Löwdin's projections of the states", "program": "our DFT code", "known_error": "In our tests on 61 crystals, our DFT code and VASP agreed within 0.05 eV on a centre and 1 point on a share nine times in ten, but another choice of orbitals often changes a share by 10 to 60% of itself, and typically moves a centre by 0.1 eV, or by 0.3 for an early metal's d and 0.7 for a metal's p."}, "notes": ["Our DFT code projects the states on free atoms' orbitals, made orthogonal by Löwdin's method, and our own script averages over energy, so counts and shares are approximate.", "A shell's centre is the mean energy of the middle 80% of its filled states, over all its element's atoms, and its marks are the means around their 10% and 90% points. Its count includes its share of the bonds, so a formally empty shell has one too.", "Energies are from the valence-band top, and states are counted down to −17 eV. A shell may have gaps between its marks, so its centre is a mean and needn't be a level. Weight in a distant band can pull a mark far out, and the centre too.", "The shares of the highest filled and the lowest empty state are means over any states that are degenerate with them. Those within 0.3 eV can differ, since a flatter band nearby can outweigh that state.", "The rest of the states lies in shells that aren't named, such as most elements' outer s, or in no orbital, as between the atoms. Most metals' empty p shells aren't projected on, so their neighbours' counts and shares take in part of that weight.", "The empty d shell of Cs isn't projected on, so the other atoms' shares take in part of that weight.", "These states are calculated without spin–orbit coupling, which would split Br 4p, Cs 5p and Sb 5p.", "The remaining notes are on the crystal's structure and ground state.", "The gap of a halide in r²SCAN+rVV10 is typically 25 to 35% too narrow, by our tests.", "With spin–orbit coupling a gap in r²SCAN+rVV10 is usually too narrow, so it needn't be nearer the real one than the gap without."], "structure": {"cell": {"a": 7.534, "b": 9.423, "c": 10.447, "alpha": 77.68, "beta": 84.51, "gamma": 76.98}, "sites": [["Cs", "2i", 0.1077, 0.1499, 0.1826], ["Sb", "2i", 0.1895, 0.2913, 0.5633], ["Sb", "2i", 0.3696, 0.6496, 0.1203], ["Br", "2i", 0.0087, 0.7804, 0.1624], ["Br", "2i", 0.1187, 0.6436, 0.558], ["Br", "2i", 0.2338, 0.0156, 0.5558], ["Br", "2i", 0.2562, 0.4823, 0.9424], ["Br", "2i", 0.3802, 0.8651, 0.9249], ["Br", "2i", 0.3883, 0.3428, 0.3449], ["Br", "2i", 0.4588, 0.8066, 0.2835]], "relaxed_in": "r²SCAN+rVV10", "starting_structure": "a guess, made by putting other elements into another crystal's structure, and relaxing or resizing it with learned potentials"}, "values": {"filled_shells": {"Cs 5p": {"electrons_per_atom": 6.0, "centre_eV": -6.97, "lower_mark_eV": -7.0, "upper_mark_eV": -6.9}, "Sb 5s": {"electrons_per_atom": 1.9, "centre_eV": -7.48, "lower_mark_eV": -11.8, "upper_mark_eV": -0.4}, "Sb 5p": {"electrons_per_atom": 2.2, "centre_eV": null, "lower_mark_eV": null, "upper_mark_eV": -2.1}, "Br 4p": {"electrons_per_atom": 5.4, "centre_eV": -1.82, "lower_mark_eV": -3.8, "upper_mark_eV": -0.6}}, "shares_within_0.3_eV_of_the_valence_band_top_percent": {"Br 4p": 79, "Sb 5s": 16, "Sb 5p": 4, "the rest": 1}, "shares_within_0.3_eV_of_the_conduction_band_bottom_percent": {"Sb 5p": 62, "Br 4p": 27, "Sb 5s": 1, "the rest": 9}, "shares_of_the_highest_filled_state_percent": {"Br 4p": 77, "Sb 5s": 17, "Sb 5p": 5, "the rest": 1}, "shares_of_the_lowest_empty_state_percent": {"Sb 5p": 63, "Br 4p": 26, "Sb 5s": 1, "the rest": 10}}, "ground_state": {"method": "r²SCAN+rVV10", "program": "our DFT code", "energy_above_hull_meV_per_atom": 0, "magnetic_order": "none"}, "notes_on_the_results": {"notes": ["Part of Sb 5p lies far down, among the s bands, which pull its lower mark down to −12.4 eV, and can pull its centre too, which comes out at −4.16 eV, so neither is given as a value.", "The highest energy at which Cs 5p holds most of the states is −6.90 eV, and the next band begins 2.70 eV above that."]}, "run_times": {"this_property": ["Our DFT code, r²SCAN+rVV10 single point with density of states (20 atoms, 36 k-points, 336-point k-mesh for the density of states): 3.1 min on 16 vCPUs (Intel Xeon)."]}}